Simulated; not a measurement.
{"reaction": "TiCl4 + AlI3 → TiCl3I + AlClI2", "what": "Exchange of ligands in the gas: Cl on Ti changes places with I on the Al of AlI3.", "about": "One reaction of two uncharged molecules in the gas. The first is a precursor for atomic layer or chemical vapour deposition, a fragment of one or the product of its earlier exchanges, and the other a co-reactant, etchant, by-product or radical that it may meet. Such reactions run where doses overlap, and are only analogues of those on a surface. The reaction was listed by rule, so the same pair may react faster in another way, and its molecules may never have been made. Each is taken as a monomer, though some, such as BH3 and many of Al's, dimerise. Formulas show which atoms are joined, and no multiple bonds.", "method": {"program": "PySCF 2.15.1, in Gaussian basis sets with density fitting. Elements beyond Kr have scalar-relativistic core potentials, and lighter ones no relativity.", "search": "The learned potential OrbMol-v2 searched each molecule's shapes, conformers and spins. It sought the path from random guesses with the bonds half made, and by drawing the free molecules together, and followed each saddle down on both sides. Isomers of one complex are taken to interconvert freely.", "structures": "The lowest few forms of each molecule and the lowest path's saddles were relaxed in ωB97X-D3(BJ), in def2-TZVP with def2-SVP on C and H. So were that path's intermediates, and the reactants' complex and the deepest one where the potential binds them by over 34 kJ/mol, in one whole spin. That functional also gave the harmonic vibrations (by finite differences), the dipoles, the Mayer bond orders and the Hirshfeld charges, whose free atoms are spherical, spin-restricted Hartree–Fock ones.", "energies": "Single points on those structures in def2-TZVPD, with no counterpoise correction. ωB97M-V is the main method, and each molecule has the spin that is lowest in it. Open shells are unrestricted, and so is a singlet saddle, pair's complex or molecule with a partly filled d shell, where ωB97X-D3(BJ) finds that lower. Those states were tested for stability only in that functional, from which the others start. The d⁰ molecules of Cr, Ru and Os were tested too, unless a doubt says otherwise, but are taken as open shells only where all four functionals prefer that by 8 kJ/mol or more, since exact exchange favours it. Other singlet molecules are restricted and untested. r²SCAN has no exact exchange, and usually puts barriers too low. Spin–orbit coupling is left out, but for the levels of free O, OH and halogen atoms, which are from separate first-order PBE0 runs in our DFT code.", "CCSD(T)": "On restricted Hartree–Fock orbitals with a frozen core, in def2-TZVPP, plus MP2's change on going to def2-QZVPP. It isn't extrapolated to a complete basis. Transition metals' outer s and p shells, and the d shells of Ga to Br and In to I, are correlated in these valence bases with no counterpoise correction, which overbinds their saddles and complexes (by up to 26 kJ/mol, or 39%, in a few tests in MP2).", "thermal_terms": "Ideal gases at 1 bar, of rigid rotors with unscaled harmonic vibrations, each in one conformer. The entropy of modes under about 100 cm⁻¹ is damped by Grimme's formula. All the methods share these terms.", "rates": "Transition-state theory from the free reactants over each saddle, with Eckart's tunnelling. That is in series with their meeting, as hard spheres 5 Å across, and with the products' parting, by detailed balance with such a meeting (or for a single product, with its falling apart at kT/h). They're forward rates, in the limit of high pressure, with any complex in a steady state. An error of 10 kJ/mol changes one eightfold at 300 °C. The shared entropies' error can be tenfold too, and isn't in the spread."}, "known_errors": ["Against measurements on small molecules, ωB97M-V missed three of our five marks. Its reaction enthalpies are off by 7 kJ/mol on average (8%) in 27 cases with no transition metal, which passed, and by 20 (24%) in 14 with one, which missed. Its 16 rates of abstraction are off threefold on average, which passed. Its 12 other rates are off twentyfold, and their changes between like cases by 106%, which missed. The worst are its only two of transition metals: Ti(NMe2)4 with NH3 is ten million times too slow, for no known reason, and Fe(CO)4 with H2, which changes spin, 20,000 times too fast. Its 20 activation energies are off by 7 kJ/mol (42%), which missed. In that order CCSD(T), which lacks that Ti case, is off by 6%, 16%, elevenfold, eightfold and 21%. Four more cases have no calculated rate. Nearly all the rates are of silanes and germanes, and none is of Mo, W, Ru, Rh or Ir, nor of an exchange between centres, a silylation, an addition to an oxo or a transfer of O.", "In 47 random cases with a rate, most of them small, a separate search from other random starts gave one over ten times higher in 1 (2%), by 300,000 times, and over ten times lower in 2.", "DFT refines only the potential's lowest saddle for a stage, unless that fails. "], "molecules": {"TiCl4": {"spin": "singlet", "reacting_bonds": ["Ti–Cl 2.16 Å, order 1.20"], "dipole_D": 0.0, "symmetry_number": 12}, "AlI3": {"spin": "singlet", "reacting_bonds": ["Al–I 2.43 Å, order 1.29"], "charges_e": ["Al +0.35"], "dipole_D": 0.01, "symmetry_number": 6}, "TiCl3I": {"spin": "singlet", "reacting_bonds": ["Ti–I 2.50 Å, order 1.30"], "dipole_D": 0.55, "symmetry_number": 3}, "AlClI2": {"spin": "singlet", "reacting_bonds": ["Al–Cl 2.07 Å, order 1.26"], "charges_e": ["Al +0.41"], "dipole_D": 0.55, "symmetry_number": 2}}, "reaction_enthalpy_at_298_K_kJ_mol": {"ωB97M-V": 2.5, "PW6B95-D3(BJ)": -0.3, "PBE0-D3(BJ)": 1.9, "r²SCAN-D4": -1.0, "CCSD(T)": -4.2, "range": "6.7 kJ/mol, of values near zero", "signs": "differ"}, "of_which_zero_point_kJ_mol": 0.0, "reaction_entropy_at_298_K_J_mol_K": 21.6, "ωB97M-V_reaction_free_energy_at_1_bar_kJ_mol": {"100 °C": -5.5, "200 °C": -7.6, "300 °C": -9.7, "400 °C": -11.8}, "paths": [{"whole_spin": "singlet", "tries": 64, "path": "The lowest found. A lower one may exist.", "stages": [{"no_barrier": "On the potential the free reactants can fall together into an intermediate with both the old and the new bonds with no barrier. ωB97X-D3(BJ) single points at 22 places on that approach, from +1 to -88 kJ/mol over those molecules in their lowest spins, show none over 4 kJ/mol, though one between two of them wouldn't show, and that functional and basis tend to bind more than ωB97M-V does."}, {"no_barrier": "On the potential the free products can fall together into an intermediate with both the old and the new bonds with no barrier. ωB97X-D3(BJ) single points at 23 places on that approach, from +1 to -85 kJ/mol over those molecules in their lowest spins, show none over 4 kJ/mol, though one between two of them wouldn't show, and that functional and basis tend to bind more than ωB97M-V does."}], "lowest_complexes_found": [{"what": "the products' complex", "enthalpy_over_the_free_reactants_at_298_K_kJ_mol": {"ωB97M-V": -48.2, "PW6B95-D3(BJ)": -62.1, "PBE0-D3(BJ)": -56.1, "r²SCAN-D4": -49.4, "range": "13.9 kJ/mol, 26% of their mean size", "signs": "agree"}, "entropy_at_298_K_J_mol_K": -166.2, "parting": ["Ti–Cl 2.47 Å, order 0.61", "Al–I 4.33 Å, order 0.00"], "forming": ["Ti–I 2.47 Å, order 1.46", "Al–Cl 2.22 Å, order 0.74"], "other_bonds_between_the_two": ["Cl–Al 2.23 Å, order 0.72"], "charge_on_the_first_reactants_atoms_e": -0.01}, {"what": "an intermediate with both the old and the new bonds", "enthalpy_over_the_free_reactants_at_298_K_kJ_mol": {"ωB97M-V": -41.3, "PW6B95-D3(BJ)": -52.3, "PBE0-D3(BJ)": -48.9, "r²SCAN-D4": -37.0, "range": "15.3 kJ/mol, 34% of their mean size", "signs": "agree"}, "entropy_at_298_K_J_mol_K": -159.0, "parting": ["Ti–Cl 2.53 Å, order 0.55", "Al–I 2.59 Å, order 0.68"], "forming": ["Ti–I 2.71 Å, order 0.82", "Al–Cl 2.21 Å, order 0.79"], "charge_on_the_first_reactants_atoms_e": -0.02}]}], "rates": {"no_saddle": "The methods enter only by the reaction's free energy, so their agreement says nothing of the rate's error.", "°C": [100, 200, 300, 400], "log10_rate_constant_cm3_per_molecule_and_s": {"ωB97M-V": [-9.8, -9.7, -9.7, -9.6], "PW6B95-D3(BJ)": [-9.7, -9.7, -9.7, -9.6], "PBE0-D3(BJ)": [-9.8, -9.7, -9.7, -9.6], "r²SCAN-D4": [-9.7, -9.7, -9.6, -9.6], "CCSD(T)": [-9.7, -9.7, -9.6, -9.6], "range": [0.1, 0.0, 0.1, 0.0]}, "ωB97M-V_log10_chance_per_collision": [-0.1, -0.1, -0.1, -0.1], "ωB97M-V_limited_at_300_°C_by": "the reactants' meeting, so this is only a ceiling, and the need to line up can make the real rate far lower"}, "run_times": ["search over shapes, conformers and spins, with the learned potential OrbMol-v2, 4 runs (4 to 5 atoms): 13 to 20 s each on 4 vCPUs (AMD EPYC, Intel Xeon).", "ωB97X-D3(BJ) relaxations and vibrations, and single points in four functionals, in PySCF, 4 runs (4 to 5 atoms): 91 to 190 s each on 8 vCPUs (AMD EPYC).", "search for a reaction's path, with the learned potential OrbMol-v2 (9 atoms): 230 s on 16 vCPUs (AMD EPYC).", "ωB97X-D3(BJ) single points along a path, in PySCF, 2 runs (9 atoms): 827 to 864 s each on 16 vCPUs (AMD EPYC).", "ωB97X-D3(BJ) relaxation of a complex, its vibrations, and single points in four functionals, in PySCF, 3 runs (9 atoms): 1,543 to 2,673 s each on 16 vCPUs (AMD EPYC, Intel Xeon).", "CCSD(T) in a triple-zeta basis, and MP2 in that and a quadruple-zeta one, in PySCF, 4 runs (4 to 5 atoms): 207 to 821 s each on 8 vCPUs (AMD EPYC)."]}